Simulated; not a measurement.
{"formula": "CsH4F5", "space_group": "I4_1/a", "property": "Bader charges", "method": {"name": "r²SCAN, with Bader's analysis of the density", "program": "our DFT code", "known_error": "In our tests on over 100 crystals, our DFT code's and VASP's mean charges of an element differed by 0.01 e in the median, and by about 0.3 e at most, in perchlorates, where our DFT code's match a calculation with all the electrons."}, "notes": ["A Bader charge is not an oxidation state: in a salt it's usually smaller, and in an alloy it also counts how the atoms share the space.", "Our own script averages the atoms' charges, and gives any maximum of the density on a bond between two like atoms of a non-metal or metalloid to those atoms.", "The remaining notes are on the crystal's structure and ground state.", "The gap of a halide in r²SCAN is typically 25 to 35% too narrow, by our tests."], "values": {"mean_charges_e": {"Cs": 0.96, "H": 0.75, "F": -0.79}, "mean_basin_volumes_Å3": {"Cs": 36.1, "H": 1.0, "F": 19.0}}, "structure": {"origin_choice": 2, "cell": {"a": 6.683, "c": 13.877}, "sites": [["Cs", "4a", 0, 0.25, 0.125], ["H", "16f", 0.1196, 0.1159, 0.6869], ["F", "4b", 0, 0.25, 0.625], ["F", "16f", 0.1972, 0.0238, 0.7256]], "relaxed_in": "r²SCAN", "starting_structure": "a guess, made by putting other elements into another crystal's structure, and relaxing or resizing it with learned potentials"}, "ground_state": {"method": "r²SCAN", "program": "our DFT code", "energy_above_hull_meV_per_atom": 0, "magnetic_order": "none"}, "notes_on_the_results": {"notes": ["The basins leave out 13% of the cell, where the density is under 0.001 electrons per bohr³."]}, "run_times": {"this_property": ["Our DFT code, r²SCAN single point with Bader charges (20 atoms, 128 k-points): 38 s on 4 vCPUs (Intel Xeon)."]}}